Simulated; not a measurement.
{"film": "amorphous In–Ga–Zn oxide (In:Ga:Zn = 3:2:1)", "defect": "an oxygen vacancy", "series": "Oxygen vacancies in amorphous In–Ga–Zn oxide (In:Ga:Zn = 3:2:1), from site to site", "method": "Plane-wave PAW DFT in our DFT code, at the one k-point (¼, ¼, ¼) and at the film's own fixed lattice. r²SCAN found the structures, with the middle of a smooth cutoff at 330 eV in the searches and then at 540 eV. HSE06, DD-PBE0 and HISS are single points at those structures, at 510 eV. DD-PBE0 has 1/ε∞ = 0.267 of exact exchange, by the film's calculated ε∞, and HISS is a double range-separated hybrid. An even number of electrons was relaxed without spin, and then tested for a lower magnetic state in r²SCAN, but in the hybrids only at saddles with a narrow gap. \"HSE06, relaxed\" is no single point, but has each structure converged again in HSE06. At each charge DFT relaxed starting structures about the site, and for a full shell that stayed there a learned potential proposed more. The lowest form at the site was taken, which needn't be the lowest in the cell. Where hops were searched, it then settled, step by step, into any lower minimum that it reaches with its electrons kept, either over less than 0.2 eV or, if that minimum is no hop away, by a way no higher than its lowest hop. Values are for the settled form unless they say otherwise. A vacancy lies at that O site of the perfect film which is left over when all O are matched to those by the least movement, so it can move while trapped electrons stay on some of the same metals. An ionised one often settles at another site, and its main level then includes that move. Annealing, which wasn't done, would let an ionised one find lower sites and the glass close up further about it, and so raise its levels. A hop moves an O or H by over 1.5 Å to another site, or changes what an H is bonded to. It keeps any trapped electrons at every minimum and saddle on its way, and in r²SCAN has a barrier back of at least 0.15 eV. Its barrier is r²SCAN's highest saddle over the start, with no zero-point energy or correction for images. Where it has several, those within 0.1 eV of that one were tested too, and some lower ones, as where its prefactor is large. Its rate adds the waiting time over any of them that lengthens the wait by a quarter or more in some method. An untested one may still be the slowest. A rate is along that one way, and counts no time in any minimum but the start. A hop's end may fall further. A single hop may be undone, so these aren't the activation energies of diffusion. Climbing-image nudged elastic bands (NEBs) ran towards the likeliest neighbouring minima. A saddle was sought at each hump, and any that converged was relaxed down both sides, until saddles, or NEBs with no hump, joined the two ends, or a few rounds had run. The lowest hops found are given, with each sort of end in turn. Rates are from harmonic transition-state theory with quantum modes and no thermal expansion, times Skodje and Truhlar's tunnelling factor for a parabolic barrier. A prefactor is one saddle's rate divided by exp(−barrier/kT), so it includes the zero-point energy, which the barrier leaves out. Every method's rate has r²SCAN's prefactor, in which any other mode within 15 cm⁻¹ of zero counts as 15. The modes are the whole cell's, at the lower cutoff. Structures and charges are r²SCAN's. In, Ga and Zn count as bonded to O within 2.65, 2.35 and 2.5 Å, and to H within 2.45, 2.2 and 2.25. A bond to O is broken or made if it passes that by 0.15 Å on both sides. Coordinates are in Å from the O, the vacant site, the H or the middle of two H.", "film's_making": "The film is modelled by 8 cubic, periodic and stoichiometric cells of 174 atoms, with no surface and no hydrogen of their own. A learned potential cooled each from a melt, at 10 K/ps from 1,900 to 700 K, at no pressure. r²SCAN relaxed the cells to zero pressure, though a cube keeps a shear stress of about 1 GPa, and aged them: it put a vacancy (neutral, and +2) or a proton at each O, or a hydride beside each metal atom, relaxed, undid that and relaxed again, and kept any form that was over 0.04 eV lower with no O–O or metal–metal bond. A wider search can still find lower ones. A sputtered or ALD film isn't made so, and its structure may differ.", "known_errors": "At 34 sites r²SCAN's search was repeated with twice the effort and another seed. Of their 50 lowest barriers, 37 stayed within 0.05 eV. The rest moved by a median of 24%, and three several-fold, mostly as the defect began in another form. At the full cutoff and with opposite finite differences, 12 hops' r²SCAN prefactors moved by 0.08 of a decade (root mean square; 20%), but the harmonic approximation itself wasn't tested. Converged again in cells eight times as large, in r²SCAN at the lower cutoff, 61 barriers moved by 0.10 eV (root mean square; 12% of their mean), and most where the defect rearranges the film widely. Nine more had saddles whose filled level lay over r²SCAN's conduction edge or within 0.3 eV of it, and at least four of those ionised. Even with their electrons kept at the defect, the nine fell by 25% on average (17% in HSE06 at those structures), and two by over 75%. At the same structures, 31 r²SCAN barriers differed in VASP by 0.05 eV (root mean square; 6%). Against the RPA at the same structures, 36 barriers of defects with H were on average 12% lower in r²SCAN, and 7 to 8% in HSE06 and DD-PBE0, while HISS's scattered by 12%. For 24 of bare vacancies, the root mean square difference was 5% in HSE06 and DD-PBE0, 10% in r²SCAN and 14% in HISS. ", "lab_check": "We found no measured barrier or rate that is known to be this defect's, so these values are unchecked. Models of films' anneals and transistors' drift that were built on like calculations have missed their tests against measurements.", "cell": {"atoms": "In36 Ga24 Zn12 O102", "side_Å": 12.98, "film's_density_g/cm³": 6.15}, "site": "cell 5, site 110 (InGaZn), an O that was chosen at random, apart from its cell's others", "charges": [{"charge": "+2", "start": {"vacant_O_site_in_the_perfect_film": {"its_metals_(and_how_many_O_each_has)": "Ga at 1.91 Å (4 O), Zn at 2.00 Å (5 O), In at 2.09 Å (6 O)", "Bader_charge_e": -1.29, "electron's_potential_energy_over_the_mean_at_O_eV": 0.13}}, "search": "14 relaxations at neighbouring places, 19 NEBs and 20 saddles", "hops": [{"hop": "the vacancy moves", "saddles_on_the_way": 1, "film's_change": {"furthest_move": "O by 2.05 Å", "move_over_0.5_Å": "2 O and 1 Zn", "bonds_broken": "1 Ga–O and 1 Zn–O", "bonds_made": "1 In–O and 1 Zn–O"}, "saddle": {"its_unstable_mode_moves_most": "O", "moving_O's_metals": "Zn at 1.87 Å (4 O), In at 2.04 Å (7 O)", "atoms_within_3.5_Å_of_the_moving_O_xyz": "O 0.00 0.00 0.00; Zn 0.39 1.83 -0.05; In 0.25 -2.02 0.15; Ga -1.41 -0.33 2.21; O -1.44 -1.90 -1.37; O 2.49 -1.37 0.59; O -1.29 1.51 2.19; O -0.22 -1.92 2.27; O -1.44 2.56 -0.57; In 0.03 -1.01 -2.83; Ga 2.78 0.18 1.60; O 1.47 0.49 2.86; O 1.27 -2.45 -1.88; O 1.07 2.92 -1.58; O -3.03 -0.88 1.49", "imaginary_wavenumber_cm⁻¹": 192}, "end": {"metals_about_the_emptied_site": "InGaZn"}, "end_over_the_start_eV": {"r²SCAN": -0.61, "HSE06": -0.63, "DD-PBE0": -0.64, "HISS": -0.63, "HSE06, relaxed": -0.67}, "barrier_eV": {"r²SCAN": 0.46, "HSE06": 0.46, "DD-PBE0": 0.45, "HISS": 0.43, "HSE06, relaxed": 0.45}, "barrier's_range_across_methods": {"eV": 0.03, "percent_of_their_mean": 7}, "zero-point_change_eV": -0.01, "rates": {"100 °C": {"prefactor_THz": 6.2, "log10_of_the_rate_per_second": {"r²SCAN": 6.5, "HSE06": 6.6, "DD-PBE0": 6.7, "HISS": 6.9, "HSE06, relaxed": 6.7}, "range_in_decades": 0.4}, "250 °C": {"prefactor_THz": 6.4, "log10_of_the_rate_per_second": {"r²SCAN": 8.3, "HSE06": 8.4, "DD-PBE0": 8.4, "HISS": 8.6, "HSE06, relaxed": 8.5}, "range_in_decades": 0.3}, "400 °C": {"prefactor_THz": 6.4, "log10_of_the_rate_per_second": {"r²SCAN": 9.3, "HSE06": 9.4, "DD-PBE0": 9.4, "HISS": 9.6, "HSE06, relaxed": 9.4}, "range_in_decades": 0.2}}}, {"hop": "the vacancy moves", "saddles_on_the_way": 1, "film's_change": {"furthest_move": "O by 2.41 Å", "move_over_0.5_Å": "1 O, 1 Ga and 1 Zn", "bonds_broken": "4 In–O, 2 Ga–O and 1 Zn–O", "bonds_made": "1 In–O and 1 Ga–O"}, "saddle": {"its_unstable_mode_moves_most": "O", "moving_O's_metals": "Zn at 1.92 Å (5 O), In at 2.12 Å (5 O), In at 2.52 Å (6 O)", "atoms_within_3.5_Å_of_the_moving_O_xyz": "O 0.00 0.00 0.00; Zn 0.63 -0.91 1.57; In -2.00 -0.60 -0.37; In 2.44 0.56 -0.35; O -1.11 -2.33 0.74; Ga -0.21 2.77 -0.12; O 1.49 2.31 0.44; O 1.57 0.83 -2.24; O -1.59 -0.33 -2.53; O 2.49 -0.21 1.71; In 0.37 -0.76 -3.01; In 0.64 -3.20 -0.31", "imaginary_wavenumber_cm⁻¹": 120}, "end": {"metals_about_the_emptied_site": "In3Zn"}, "end_over_the_start_eV": {"r²SCAN": 0.08, "HSE06": 0.06, "DD-PBE0": 0.07, "HISS": 0.09}, "barrier_eV": {"r²SCAN": 0.86, "HSE06": 0.91, "DD-PBE0": 0.93, "HISS": 1.03, "HSE06, relaxed": 0.9}, "barrier's_range_across_methods": {"eV": 0.17, "percent_of_their_mean": 19}, "zero-point_change_eV": -0.02, "rates": {"100 °C": {"prefactor_THz": 14.0, "log10_of_the_rate_per_second": {"r²SCAN": 1.6, "HSE06": 0.9, "DD-PBE0": 0.6, "HISS": -0.8, "HSE06, relaxed": 1.0}, "range_in_decades": 2.4}, "250 °C": {"prefactor_THz": 13.0, "log10_of_the_rate_per_second": {"r²SCAN": 4.9, "HSE06": 4.4, "DD-PBE0": 4.2, "HISS": 3.2, "HSE06, relaxed": 4.4}, "range_in_decades": 1.7}, "400 °C": {"prefactor_THz": 13.0, "log10_of_the_rate_per_second": {"r²SCAN": 6.7, "HSE06": 6.3, "DD-PBE0": 6.2, "HISS": 5.4, "HSE06, relaxed": 6.4}, "range_in_decades": 1.3}}, "notes": ["At the end, relaxing in HSE06 led to another structure, with a move of 0.6 Å, so that has no value."]}, {"hop": "the vacancy moves", "saddles_on_the_way": 2, "film's_change": {"furthest_move": "O by 3.29 Å", "move_over_0.5_Å": "5 O, 1 Zn, 1 Ga and 1 In", "bonds_broken": "5 In–O, 3 Ga–O and 3 Zn–O", "bonds_made": "2 In–O, 1 Ga–O and 2 Zn–O"}, "saddle": {"its_unstable_mode_moves_most": "O", "moving_O's_metals": "Ga at 1.86 Å (4 O), In at 2.01 Å (5 O)", "atoms_within_3.5_Å_of_the_moving_O_xyz": "O 0.00 0.00 0.00; Ga 0.34 1.81 0.21; In -1.72 -0.97 0.37; O 1.98 -1.68 -0.11; In 1.18 -1.20 -2.11; Zn 1.39 -1.53 1.85; O 2.12 1.75 0.83; O 2.26 0.58 -1.72; O -2.80 0.75 -0.42; O -0.27 2.65 -1.36; O -0.38 -2.65 1.52; O -0.69 2.58 1.56; In 3.30 0.04 0.09; O -2.59 -1.66 -1.41", "imaginary_wavenumber_cm⁻¹": 120}, "end": {"metals_about_the_emptied_site": "In4"}, "end_over_the_start_eV": {"r²SCAN": 0.22, "HSE06": 0.2, "DD-PBE0": 0.2, "HISS": 0.21, "HSE06, relaxed": 0.19}, "barrier_eV": {"r²SCAN": 0.92, "HSE06": 0.85, "DD-PBE0": 0.85, "HISS": 0.82, "HSE06, relaxed": 0.83}, "barrier's_range_across_methods": {"eV": 0.1, "percent_of_their_mean": 12}, "zero-point_change_eV": 0.0, "rates": {"100 °C": {"prefactor_THz": 18.0, "log10_of_the_rate_per_second": {"r²SCAN": 0.8, "HSE06": 1.8, "DD-PBE0": 1.8, "HISS": 2.2, "HSE06, relaxed": 2.1}, "range_in_decades": 1.4}, "250 °C": {"prefactor_THz": 20.0, "log10_of_the_rate_per_second": {"r²SCAN": 4.4, "HSE06": 5.1, "DD-PBE0": 5.1, "HISS": 5.4, "HSE06, relaxed": 5.3}, "range_in_decades": 1.0}, "400 °C": {"prefactor_THz": 21.0, "log10_of_the_rate_per_second": {"r²SCAN": 6.4, "HSE06": 7.0, "DD-PBE0": 7.0, "HISS": 7.2, "HSE06, relaxed": 7.1}, "range_in_decades": 0.7}}}]}, {"charge": "0", "start": {"vacant_O_site_in_the_perfect_film": {"its_metals_(and_how_many_O_each_has)": "Ga at 1.91 Å (4 O), Zn at 2.00 Å (5 O), In at 2.09 Å (6 O)", "Bader_charge_e": -1.29, "electron's_potential_energy_over_the_mean_at_O_eV": 0.13}, "trapped_electrons": {"of_the_highest_filled_level": "In with 4 O has 30% (and gains 0.82 e)"}}, "search": "15 relaxations at neighbouring places, 14 NEBs and 14 saddles", "ionising": "It can give electrons to the conduction band. In r²SCAN the lowest such way found has its top 0.00 eV over the start. That is only an upper bound, and has no rate, since the band lies well over its true edge at this k-point.", "hops": "None with a converged saddle and its electrons trapped all the way was found within about 3.5 eV, which doesn't show that there is none."}], "note_on_the_runs": "A run of rough relaxations has up to four, with the time of all and the steps of the longest.", "run_times": ["rough r²SCAN relaxations of a search, in our DFT code, 8 runs (173 atoms): 464 to 1,579 s each on 4 vCPUs (AMD EPYC, Intel Xeon).", "rough r²SCAN bands, with their saddles and descents, in our DFT code, 25 runs (173 atoms): 96 to 3,412 s each on 8 vCPUs (AMD EPYC, Intel Xeon).", "rough r²SCAN bands, with their saddles and descents, in our DFT code, 8 runs (173 atoms): 345 to 2,277 s each on 4 vCPUs (AMD EPYC, Intel Xeon).", "r²SCAN saddle search and single point, in our DFT code, 3 runs (173 atoms): 213 to 482 s each on 8 vCPUs (AMD EPYC, Intel Xeon).", "single points in HSE06, DD-PBE0, HISS, with the search for lower states, in our DFT code, 6 runs (173 atoms): 42 to 64 s each on one H100.", "HSE06 saddle search and single point, in our DFT code, 3 runs (173 atoms): 35 to 52 s each on one H100.", "r²SCAN relaxation and single point, in our DFT code, 4 runs (173 atoms): 183 to 268 s each on 8 vCPUs (AMD EPYC).", "HSE06 relaxation and single point, in our DFT code, 3 runs (173 atoms): 24 to 30 s each on one H100.", "the whole cell's rough r²SCAN force constants, by finite differences, in our DFT code, 5 runs (173 atoms): 187 to 268 s each on one H100.", "single points in r²SCAN, HSE06, DD-PBE0, HISS, with the search for lower states, in our DFT code, 2 runs (173 atoms): 41 s each on one H100."]}